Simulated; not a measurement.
{"interface": "coincidence interface of Al(111) with Ti(0001)", "series": ["Clean interfaces of Al(111) with liners and caps", "Clean interfaces of conductors with Ti(0001)"], "method": "Plane-wave PAW r²SCAN in our DFT code, at 0 K, with a smooth cutoff centred on 360 eV. The cell is a superlattice of 124 atoms and 90 Å², with no vacuum. The wire, Al, has its own lattice, and its partner is strained to fit. The atoms and the period were relaxed with 3×3 k-points in the plane and 0.25 eV of Gaussian smearing. The works are from single points with 4×4 k-points and 0.2 eV, extrapolated to no smearing, each with a search for lower electronic states, magnetic ones included. The superlattice's k-points are staggered along z on purpose, for which our DFT code can warn of an asymmetric mesh. A parted cell has 13 Å of vacuum and a dipole correction, and was shaken and relaxed, with the atoms at the superlattice's second interface held. No reconstruction of a bare face was searched for. r²SCAN+rVV10, PBEsol and RPBE are single points on those structures, scaled to their own volumes of Al.", "search": "The learned potentials PET-MAD-XS and PET-MAD proposed forms of a slab, in two independent searches. They made 52 relaxations and 96 short anneals, over translations of one crystal and over the number of Al atoms at the interface. DFT's low forms then had 24 anneals of 20 ps on another learned potential. The orientation and the partner's termination were chosen, and not searched. The interface was kept sharp, so mixing and reaction weren't tried. r²SCAN relaxed 16 of the forms. The lowest (on the finer mesh, where several were close), or a more symmetric one within 0.03 eV of it, was closed into the superlattice, whose second interface is as cut. That was relaxed again when shaken, and with the potential's likeliest vacancies and extra Al atoms. That led to a lower form once, and the last is given.", "known_errors": "On the same structures of nine interfaces with small repeats and no magnetic metal, two of them with compound wires, VASP's r²SCAN (with rVV10 for one), on other k-points, gave works of separation within 0.05 J/m², and within 1.4%, of our DFT code's. In 12 interfaces with elemental wires that were drawn at random, and in five on SiO2, further anneals of twice the length, from another seed, found no form over 0.05 eV lower. No conductor's thickness was tested. A real liner is often amorphous, off its formula, oxidised or mixed with the wire, and a small cell has no widely spaced misfit dislocations.", "lab_check": "This sort missed its lab check, of works of adhesion. Differences between pairs were off by 1.35 J/m², or 143% of their measured size. Ours was the weakest of the one to three interfaces that we calculated for a pair. Those are at 0 K, and their bare faces can be far more reactive than real ones, while most measurements were made hot.", "doubts": ["Some of these results are doubtful; see the notes after them."], "works": {"about": "The work of adhesion parts the two materials, and leaves a perfect face of Al, for which any atoms come from or go to its bulk. Where the interface had moved the partner's atoms far, its face was also relaxed as cut, and the lower one counts. The work of separation leaves each face with the atoms that it had at the interface, in the nearest minimum, which needn't be their lowest. The last work parts the wire itself, and leaves its 12 nearest atoms in the cell on the partner, in the nearest minimum.", "work_of_adhesion_J_m2": {"r²SCAN": 3.13, "r²SCAN+rVV10": 3.49, "PBEsol": 3.37, "RPBE": 2.78}, "work_of_separation_J_m2": {"r²SCAN": 3.62, "r²SCAN+rVV10": 3.97, "PBEsol": 3.77, "RPBE": 3.15}, "work_of_parting_within_the_wire_J_m2": {"r²SCAN": 1.95, "r²SCAN+rVV10": 2.25, "PBEsol": 2.08, "RPBE": 1.66}, "weaker_cut_by_the_works_of_separation_and_of_parting": {"within the wire": ["r²SCAN", "r²SCAN+rVV10", "PBEsol", "RPBE"]}}, "r²SCAN": {"surface_cells_of_wire_and_partner": [13, 12], "angle_between_their_shortest_lattice_vectors_deg": 16.1, "wire_strain_percent": 0, "partner_principal_strains_percent": [0.2, 0.2], "wire_thickness_A": 13.7, "partner_thickness_A": 9.3, "wire_atoms_in_a_full_layer": 13, "wire_atoms_added_at_the_interface": -2, "wires_outer_layers": [{"atoms": 12, "spacing_from_the_partners_first_layer_A": 2.25}], "pairs_across_the_interface": {"Al-Ti": {"shortest_A": 2.8, "within_3.37_A": {"pairs_per_nm2": 40.1, "mean_A": 2.82}}}, "layers": {"the wire's first layer": {"Al": {"atoms": 12, "range_of_heights_A": 0.03}}, "the partner's first layer": {"Ti": {"atoms": 12, "range_of_heights_A": 0.01}}, "the wire's middle": {"Al": {"atoms": 26}}, "the partner's middle": {"Ti": {"atoms": 24}}}, "work_functions_of_the_bare_faces_eV": {"wire": 4.04, "partner, as strained": 4.01}, "sum_of_the_sizes_of_the_atoms_moments_muB": {"joined": 0.0, "parted between the materials": 22.8, "parted within the wire": 0.0}, "with_more_or_fewer_of_the_wires_atoms": {"about": "These are on the relaxations' mesh, with atoms taken from or given to bulk Al. The search's slabs have only about 8 Å of the wire, with a free face, and could slide and rebuild. The defects began in the wire's first two layers, and were relaxed with the period and the second interface held, so the two can differ.", "lowest_formation_energy_found_in_the_superlattice_eV": {"vacancy": 0.53, "extra atom": 0.1}, "lowest_slab_found_by_atoms_added_eV": {"-3": 1.64, "-2": 0.82, "-1": 0.0, "0": 0.53, "+1": 1.41, "+2": 0.98}}}, "structure": {"about": "The superlattice's repeat, relaxed in r²SCAN, in Å. The interface is at z = 11.51, with the wire below it, and x is the wire's [-101].", "cell": [[9.888, 2.447, 0.0], [-7.063, 7.34, 0.0], [0.0, 0.0, 23.027]], "atoms": ["Al 8.030 2.425 1.112", "Al -0.500 7.310 1.112", "Al 5.170 2.469 1.112", "Al 6.573 4.867 1.114", "Al -3.278 7.326 1.114", "Al 2.343 7.351 1.114", "Al 5.175 7.330 1.137", "Al -6.068 7.346 1.143", "Al -1.903 4.826 1.143", "Al 3.720 4.925 1.143", "Al -0.502 2.387 1.288", "Al 2.406 2.439 1.288", "Al 0.907 4.932 1.288", "Al -0.475 8.961 3.377", "Al -1.884 6.482 3.424", "Al 5.145 4.081 3.424", "Al 2.376 8.980 3.424", "Al -4.697 6.507 3.467", "Al 3.760 6.532 3.467", "Al -3.314 4.057 3.467", "Al 3.776 1.606 3.473", "Al 0.943 6.534 3.473", "Al 7.980 4.063 3.473", "Al 0.953 1.617 3.536", "Al -0.487 4.057 3.536", "Al 2.346 4.083 3.536", "Al -1.843 8.078 5.687", "Al 0.973 8.218 5.687", "Al 6.506 3.247 5.687", "Al -0.368 5.735 5.793", "Al 3.740 3.142 5.793", "Al -0.560 0.880 5.793", "Al -3.267 5.679 5.803", "Al 5.141 5.680 5.803", "Al 3.763 8.185 5.803", "Al 2.331 0.745 5.809", "Al 2.412 5.713 5.809", "Al -1.931 3.299 5.809", "Al 0.937 3.252 5.855", "Al 2.150 2.112 8.154", "Al 1.319 4.873 8.154", "Al -0.657 2.772 8.154", "Al -4.284 6.565 8.165", "Al 3.505 6.860 8.165", "Al -3.471 3.672 8.165", "Al -1.523 5.721 8.181", "Al 4.305 4.148 8.181", "Al 2.854 9.674 8.181", "Al 0.609 7.654 8.221", "Al 4.913 1.336 8.221", "Al 7.178 3.214 8.221", "Al 0.489 1.607 10.376", "Al -0.264 4.464 10.376", "Al 2.587 3.687 10.376", "Al 7.537 4.872 10.390", "Al 3.298 0.819 10.390", "Al 1.865 6.513 10.390", "Al 4.708 5.715 10.391", "Al 4.010 8.542 10.391", "Al -3.081 5.286 10.391", "Al 1.187 9.341 10.403", "Al -0.977 7.331 10.403", "Al 5.426 2.871 10.403", "Ti -1.412 5.692 12.634", "Ti 4.225 4.067 12.634", "Ti 2.824 9.784 12.634", "Ti 4.935 1.224 12.636", "Ti 0.695 7.728 12.636", "Ti 7.070 3.251 12.636", "Ti -4.244 6.513 12.637", "Ti 3.529 6.922 12.637", "Ti 6.351 6.109 12.637", "Ti -0.702 2.838 12.640", "Ti 2.116 2.039 12.640", "Ti 1.398 4.879 12.640", "Ti -2.589 6.908 14.877", "Ti 2.359 8.157 14.877", "Ti 5.866 4.478 14.877", "Ti -0.475 8.961 14.881", "Ti -5.406 7.748 14.898", "Ti -1.885 4.051 14.898", "Ti 3.040 5.297 14.898", "Ti 3.748 2.439 14.906", "Ti 0.237 6.093 14.906", "Ti -1.173 1.225 14.906", "Ti 5.175 7.330 14.911", "Ti 0.937 3.252 14.947", "Ti -2.110 8.510 17.216", "Ti 0.733 7.771 17.216", "Ti 7.014 3.263 17.216", "Ti -1.424 5.739 17.257", "Ti 4.271 4.054 17.257", "Ti 2.790 9.751 17.257", "Ti -4.222 6.534 17.298", "Ti 3.500 6.930 17.298", "Ti 6.359 6.079 17.298", "Ti -0.679 2.889 17.347", "Ti 2.060 2.035 17.347", "Ti 1.430 4.834 17.347", "Ti 3.799 2.296 19.488", "Ti 0.335 6.209 19.488", "Ti 8.565 3.699 19.488", "Ti -0.475 8.961 19.499", "Ti -5.582 7.641 19.523", "Ti -1.891 4.257 19.523", "Ti 3.222 5.199 19.523", "Ti 5.175 7.330 19.530", "Ti -2.619 6.948 19.559", "Ti 2.340 8.111 19.559", "Ti 5.916 4.485 19.559", "Ti 0.937 3.252 19.773", "Al 6.662 3.179 21.825", "Al -1.862 8.246 21.825", "Al 0.837 8.118 21.825", "Al -1.803 2.965 21.841", "Al 2.556 1.022 21.841", "Al 2.059 5.769 21.841", "Al 5.114 5.745 21.842", "Al 3.833 8.175 21.842", "Al -3.310 5.623 21.842", "Al -0.229 0.731 21.845", "Al -0.663 5.523 21.845", "Al 3.704 3.503 21.845", "Al 0.937 3.252 22.349"]}, "notes_on_the_results": {"doubts": ["The searches didn't all end on one form, so a lower one may have been missed.", "For the parted cell our DFT code warned of lost_moment (in PBEsol) and unconfirmed_state (in PBEsol and RPBE).", "For the parted cell with a perfect face our DFT code warned of lost_moment (in PBEsol).", "Two of the wire's six layers have 12 atoms, as Ti's have, in place of 13, so the misfit has moved into the wire, whose middle isn't like its bulk."]}, "run_times": ["search for the interface's forms with the learned potentials PET-MAD-XS and PET-MAD, 2 runs (100 atoms): 492 to 636 s each on 16 vCPUs (AMD EPYC).", "r²SCAN relaxation of a bulk crystal, in our DFT code, 2 runs (2 to 4 atoms): 7 to 8 s each on 8 vCPUs (AMD EPYC).", "r²SCAN relaxation, in our DFT code, 10 runs (97 to 102 atoms): 28 to 108 s each on 16 vCPUs (AMD EPYC).", "anneals by molecular dynamics, and relaxations with a learned potential, and not DFT, 6 runs (97 to 102 atoms): 286 to 381 s each on one shared H100.", "r²SCAN relaxation, in our DFT code, 23 runs (99 to 126 atoms): 8 to 33 s each on one H200.", "r²SCAN relaxation, in our DFT code, 4 runs (99 to 126 atoms): 10 to 17 s each on one H100.", "r²SCAN single point, in our DFT code, 11 runs (99 to 126 atoms): 7 to 102 s each on one H200.", "search for the second interface's translation with the learned potential PET-MAD (125 atoms): 48 s on 8 vCPUs (AMD EPYC).", "search for vacancies and extra atoms with the learned potential PET-MAD, 2 runs (124 to 125 atoms): 113 to 172 s each on 16 vCPUs (AMD EPYC).", "r²SCAN single point, in our DFT code, 2 runs (124 to 126 atoms): 8 to 97 s each on one H100.", "r²SCAN+rVV10 relaxation of a bulk crystal, in our DFT code (4 atoms): 6 s on 8 vCPUs (AMD EPYC).", "r²SCAN+rVV10 single point, in our DFT code, 3 runs (124 to 126 atoms): 34 to 71 s each on one H200.", "PBEsol relaxation of a bulk crystal, in our DFT code (4 atoms): 6 s on 8 vCPUs (AMD EPYC).", "PBEsol single point, in our DFT code, 4 runs (124 to 126 atoms): 15 to 37 s each on one H200.", "RPBE relaxation of a bulk crystal, in our DFT code (4 atoms): 7 s on 8 vCPUs (AMD EPYC).", "RPBE single point, in our DFT code, 3 runs (124 to 126 atoms): 20 to 43 s each on one H200.", "r²SCAN+rVV10 single point, in our DFT code (124 atoms): 60 s on one H100.", "RPBE single point, in our DFT code (124 atoms): 21 s on one H100."]}